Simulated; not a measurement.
{"subject": "Diffusion of the O vacancy, at charge 0, along the (-111) twin boundary of ZrO2 (monoclinic)", "series": ["Vacancies, alone or with a guest, diffusing along the (-111) twin boundary of ZrO2 (monoclinic), in which the moving element or its charge changes", "Diffusion of the O vacancy, at charge 0, along grain boundaries of ZrO2 (monoclinic), in which the boundary changes"], "method": "Plane-wave PAW r²SCAN, at a cutoff of 540 eV, with no spin–orbit coupling, zero-point energy, tunnelling or entropy. The periodic cell has 360 sites and one defect, 12.0 Å from its images. Its size is fixed, as are the atoms at its second boundary, 17.1 Å away on one side and 14.5 Å on the other side. The perfect crystal's cell has 240 sites, and meshes that are about as dense. A learned potential proposed the defect's forms and the hops between them, some of several atoms at once, within about 4.5 Å of the boundary. An optimiser of ours then relaxed on r²SCAN's forces the forms that might be lowest, and the forms and saddles of the lowest routes, aiming at 0.03 eV/Å, on 2 k-points and with a Gaussian smearing of 0.01 eV. Those runs had no spin. Hops in which atoms pass from site to site in a ring round the cell were left out. Each relaxed hop was traced from end to end, in steps that move no atom by more than about 0.7 Å, so a short one may have no points but its ends and its top. No frequencies were calculated. Each energy is a single point on 2 k-points, with a search for lower electronic states, extrapolated from a smearing of 0.01 eV. In the hybrids that search is the program's lighter one. The other methods are such single points on r²SCAN's deciding structures, on 2 k-points, scaled to their own volume of ZrO2: HSE06 (510 eV, lengths × 0.9964), DD-PBE0 (510 eV, lengths × 0.998) and PBEsol (510 eV, lengths × 0.9955). Lengths, charges and moments are r²SCAN's. DD-PBE0 is a dielectric-dependent hybrid, whose share of exact exchange, 0.206, is one over r²SCAN's electronic permittivity of the host. Levels are means over the k-points, counted from the perfect crystal's valence edge. One with little share near the defect is the host's. A route is a chain of hops that carries the defect on without end, at least partly along the named direction, and its migration barrier is its highest point over that defect's lowest form. Of the host's atoms only O was sent from site to site, so forms and routes with antisites weren't sought, though any that turned up count. They could raise or lower the barrier. The clean boundary has the crystal's composition, and a strongly bound defect may mean that a real one doesn't. Each migration barrier counts from the lowest state in its own cell, so where the boundary binds the mover it can have a higher one than the crystal and still carry more.", "known_errors": "In random cases with a gap, a second search, twice as hard and on another potential, changed the easiest direction's value by 0.14 eV on average (10% of the mean value), and by over 0.1 eV in 2 of 12, and the other direction's by 0.05 eV on average (3% of the mean value), and by over 0.1 eV in 1 of 10. In tests, mostly of metals' grain boundaries, a new search in a cell of about twice the area changed the easiest direction's value by 0.15 eV on average (8% of the mean value), and by over 0.1 eV in 7 of 12, and the other direction's by 0.13 eV on average (6% of the mean value), and by over 0.1 eV in 3 of 11. One ordered boundary or interface at 0 K isn't a real one, which is more disordered and has many routes.", "lab_check": "This sort missed its lab check, of migration barriers in oxides. The mean error of r²SCAN was 2.69 eV for 6 measured activation energies, none in HfO₂ (75% of their size, with all of ours too low). Differences between movers in one oxide were off by 2.33 eV, or 166% of their measured size. A measured one can include the cost of forming the defect, which a migration barrier doesn't.", "clean_boundary": {"method": "r²SCAN", "crystal": "monoclinic", "disorientation_deg": 105.18, "energy_J_m2": 0.85, "excess_volume_A": -0.06, "work_of_separation_J_m2": 1.47, "roomiest_hole_radius_A": 2.1, "roomiest_hole_radius_in_the_bulk_A": 2.04, "repeat_in_coincidence_cells": 1, "found_by": "A search of 4,340 trials on interatomic potentials, ranked by the learned PET-MAD, varied the grains' slide, the boundary's number of atoms and its repeat, at the crystal's composition. r²SCAN relaxed the lowest candidates, and this is the lowest of those that ended soundly, or the simplest that ties with it.", "electron's_potential_in_the_upper_grain_over_the_lower_eV": 0.1}, "gap_of_the_perfect_crystal_eV": {"r²SCAN": 4.15, "HSE06": 5.25, "DD-PBE0": 5.58, "PBEsol": 3.64}, "doubts": ["Some of these results are doubtful; see the notes after them."], "in_the_perfect_crystal": [{"defect": "the O vacancy", "searched": {"PET-MAD": {"starts": 10, "forms": 2, "paths": 21}, "r²SCAN": {"forms": 2, "paths": 1, "further_tops_looked_at": 2}}, "forms": [{"form": "A", "emptiest_O_site_before_it_was_emptied": {"neighbours_A": {"Zr": [2.15, 2.17, 2.26, 2.27]}, "next_atom_beyond_those_A": 2.55, "Voronoi_volume_A3": 12.5}, "nearest_atom_to_that_site_now_A": 2.16, "levels": {"r²SCAN": {"highest_filled": {"eV": 2.51, "share_near_the_defect": 0.87}, "lowest_empty": {"eV": 4.13, "share_near_the_defect": 0.14}}, "HSE06": {"highest_filled": {"eV": 2.94, "share_near_the_defect": 0.88}, "lowest_empty": {"eV": 5.22, "share_near_the_defect": 0.15}}}, "over_the_lowest_form_eV": {"r²SCAN": 0.0}}, {"form": "B", "emptiest_O_site_before_it_was_emptied": {"neighbours_A": {"Zr": [2.05, 2.07, 2.16]}, "next_atom_beyond_those_A": 2.55, "Voronoi_volume_A3": 13.5}, "nearest_atom_to_that_site_now_A": 2.0, "levels": {"r²SCAN": {"highest_filled": {"eV": 3.08, "share_near_the_defect": 0.86}, "lowest_empty": {"eV": 4.29, "share_near_the_defect": 0.03}}}, "over_the_lowest_form_eV": {"r²SCAN": 0.06}}], "main_hops": [{"hop": 1, "between_forms": ["B", "B"], "atoms_that_move_A": [["O", 2.68]], "O_at_the_top": {"neighbours_A": {"Zr": [1.98, 2.25, 2.37]}, "next_atom_beyond_those_A": 2.67, "Voronoi_volume_A3": 14.6, "Bader_charge_e": -1.45, "moment_muB": -0.01}, "levels": {"r²SCAN": {"highest_filled": {"eV": 3.29, "share_near_the_defect": 0.85}, "lowest_empty": {"eV": 4.19, "share_near_the_defect": 0.51}}, "HSE06": {"highest_filled": {"eV": 3.89, "share_near_the_defect": 0.86}, "lowest_empty": {"eV": 5.27, "share_near_the_defect": 0.62}}}, "top_over_its_two_ends_eV": {"r²SCAN": [1.5, 1.5]}, "top_over_the_lowest_form_eV": {"r²SCAN": 1.56}}], "lowest_route_in_any_direction": {"hops_in_a_repeat": 2, "repeat_A": 5.33, "highest_hop": 1, "migration_barrier_eV": {"r²SCAN": 1.56, "HSE06": 1.73, "DD-PBE0": 1.71, "PBEsol": 1.42}}}], "at_the_boundary": [{"defect": "the O vacancy", "searched": {"PET-MAD": {"starts": 54, "forms": 25, "paths": 358}, "r²SCAN": {"forms": 32, "paths": 12, "further_tops_looked_at": 24}}, "forms": [{"form": "A", "emptiest_O_site_before_it_was_emptied": {"height_A": 0.04, "neighbours_A": {"Zr": [2.1, 2.27, 2.32], "O": [2.54, 2.57, 2.69, 2.7]}, "next_atom_beyond_those_A": 2.79, "Voronoi_volume_A3": 13.9}, "nearest_atom_to_that_site_now_A": 2.13, "levels": {"r²SCAN": {"highest_filled": {"eV": 2.74, "share_near_the_defect": 0.82}, "lowest_empty": {"eV": 4.02, "share_near_the_defect": 0.42}}, "HSE06": {"highest_filled": {"eV": 3.26, "share_near_the_defect": 0.83}, "lowest_empty": {"eV": 5.08, "share_near_the_defect": 0.45}}}, "over_the_lowest_form_eV": {"r²SCAN": 0.0}}, {"form": "B", "emptiest_O_site_before_it_was_emptied": {"height_A": 0.46, "neighbours_A": {"Zr": [2.11, 2.12, 2.14]}, "next_atom_beyond_those_A": 2.47, "Voronoi_volume_A3": 13.1}, "nearest_atom_to_that_site_now_A": 2.14, "levels": {"r²SCAN": {"highest_filled": {"eV": 2.89, "share_near_the_defect": 0.68}, "lowest_empty": {"eV": 3.97, "share_near_the_defect": 0.45}}, "HSE06": {"highest_filled": {"eV": 3.48, "share_near_the_defect": 0.71}, "lowest_empty": {"eV": 5.02, "share_near_the_defect": 0.48}}}, "over_the_lowest_form_eV": {"r²SCAN": 0.0}}, {"form": "C", "emptiest_O_site_before_it_was_emptied": {"height_A": 1.84, "neighbours_A": {"Zr": [2.18, 2.19, 2.2, 2.21]}, "next_atom_beyond_those_A": 2.47, "Voronoi_volume_A3": 12.0}, "nearest_atom_to_that_site_now_A": 2.16, "levels": {"r²SCAN": {"highest_filled": {"eV": 2.66, "share_near_the_defect": 0.87}, "lowest_empty": {"eV": 4.08, "share_near_the_defect": 0.47}}}, "over_the_lowest_form_eV": {"r²SCAN": 0.07}}, {"form": "D", "emptiest_O_site_before_it_was_emptied": {"height_A": 0.19, "neighbours_A": {"Zr": [2.0, 2.06, 2.15]}, "next_atom_beyond_those_A": 2.42, "Voronoi_volume_A3": 12.1}, "nearest_atom_to_that_site_now_A": 1.95, "levels": {"r²SCAN": {"highest_filled": {"eV": 3.27, "share_near_the_defect": 0.84}, "lowest_empty": {"eV": 4.15, "share_near_the_defect": 0.07}}}, "over_the_lowest_form_eV": {"r²SCAN": 0.08}}, {"form": "E", "emptiest_O_site_before_it_was_emptied": {"height_A": 0.34, "neighbours_A": {"Zr": [2.15, 2.18, 2.2, 2.22]}, "next_atom_beyond_those_A": 2.47, "Voronoi_volume_A3": 11.8}, "nearest_atom_to_that_site_now_A": 2.12, "levels": {"r²SCAN": {"highest_filled": {"eV": 2.66, "share_near_the_defect": 0.85}, "lowest_empty": {"eV": 4.16, "share_near_the_defect": 0.19}}}, "over_the_lowest_form_eV": {"r²SCAN": 0.1}}, {"form": "F", "emptiest_O_site_before_it_was_emptied": {"height_A": 1.84, "neighbours_A": {"Zr": [2.18, 2.19, 2.2, 2.21]}, "next_atom_beyond_those_A": 2.47, "Voronoi_volume_A3": 12.0}, "nearest_atom_to_that_site_now_A": 2.16, "levels": {"r²SCAN": {"highest_filled": {"eV": 2.77, "share_near_the_defect": 0.86}, "lowest_empty": {"eV": 4.15, "share_near_the_defect": 0.08}}}, "over_the_lowest_form_eV": {"r²SCAN": 0.14}}, {"form": "G", "emptiest_O_site_before_it_was_emptied": {"height_A": 1.01, "neighbours_A": {"Zr": [2.03, 2.12, 2.24]}, "next_atom_beyond_those_A": 2.47, "Voronoi_volume_A3": 12.9}, "nearest_atom_to_that_site_now_A": 2.09, "levels": {"r²SCAN": {"highest_filled": {"eV": 3.38, "share_near_the_defect": 0.82}, "lowest_empty": {"eV": 4.19, "share_near_the_defect": 0.02}}}, "over_the_lowest_form_eV": {"r²SCAN": 0.23}}, {"form": "H", "emptiest_O_site_before_it_was_emptied": {"height_A": 1.01, "neighbours_A": {"Zr": [2.03, 2.12, 2.24]}, "next_atom_beyond_those_A": 2.47, "Voronoi_volume_A3": 12.9}, "nearest_atom_to_that_site_now_A": 2.08, "levels": {"r²SCAN": {"highest_filled": {"eV": 3.37, "share_near_the_defect": 0.83}, "lowest_empty": {"eV": 4.16, "share_near_the_defect": 0.04}}}, "over_the_lowest_form_eV": {"r²SCAN": 0.24}}], "main_hops": [], "lowest_route_along_[101]": "None was finished.", "lowest_route_along_the_normal_to_[101]": "None was finished."}], "no_result": "These searches give no migration barrier along the boundary.", "notes_on_the_results": {"doubts": ["For the O vacancy, in the perfect crystal: the final single point at its highest point in any direction is magnetic, which lowers it by 0.13 eV in r²SCAN, 0.13 eV in HSE06 and 0.14 eV in DD-PBE0, and it wasn't relaxed in that state."]}, "run_times": ["search for forms and paths on the learned potential PET-MAD, 2 runs (359 atoms): 115 to 5,271 s each on 16 vCPUs (AMD EPYC).", "r²SCAN relaxations of forms, paths and saddles in the DFT code, 69 runs (239 to 359 atoms): 234 to 18,804 s each on 16 vCPUs (AMD EPYC, AMD EPYC 9755, Intel Xeon, Intel Xeon 6975P-C, Intel Xeon Platinum 8375C, Intel Xeon Platinum 8488C).", "search for forms and paths on the learned potential PET-MAD, 19 runs (239 to 359 atoms): 4 to 12,475 s each on 8 vCPUs (AMD EPYC, AMD EPYC 9755, Intel Xeon).", "r²SCAN relaxations of forms, paths and saddles in the DFT code (359 atoms): 22,817 s on 32 vCPUs (AMD EPYC 9755).", "r²SCAN single point, with a search for lower electronic states, in the DFT code, 8 runs (359 atoms): 76 to 147 s each on one H100.", "HSE06 stresses of the perfect crystal, for its lattice, in the DFT code (12 atoms): 40 s on 16 vCPUs (AMD EPYC).", "HSE06 single point, with a search for lower electronic states, in the DFT code, 2 runs (359 atoms): 155 to 493 s each on one H100.", "r²SCAN electronic permittivity of the perfect crystal (12 atoms): 41 s on 16 vCPUs (AMD EPYC).", "DD-PBE0 stresses of the perfect crystal, for its lattice, in the DFT code (12 atoms): 44 s on 16 vCPUs (AMD EPYC).", "DD-PBE0 single point, with a search for lower electronic states, in the DFT code, 2 runs (359 atoms): 179 to 403 s each on one H100.", "PBEsol stresses of the perfect crystal, for its lattice, in the DFT code (12 atoms): 12 s on 16 vCPUs (AMD EPYC).", "PBEsol single point, with a search for lower electronic states, in the DFT code, 2 runs (359 atoms): 41 to 47 s each on one H100.", "r²SCAN single point, with a search for lower electronic states, in the DFT code, 5 runs (239 to 360 atoms): 30 to 65 s each on one H200.", "HSE06 single point, with a search for lower electronic states, in the DFT code, 4 runs (239 to 360 atoms): 57 to 226 s each on one H200.", "DD-PBE0 single point, with a search for lower electronic states, in the DFT code, 4 runs (239 to 360 atoms): 66 to 266 s each on one H200.", "PBEsol single point, with a search for lower electronic states, in the DFT code, 4 runs (239 to 360 atoms): 16 to 65 s each on one H200.", "r²SCAN band edges of the perfect crystal (12 atoms): 7 s on 16 vCPUs (Intel Xeon).", "HSE06 band edges of the perfect crystal (12 atoms): 17 s on 16 vCPUs (AMD EPYC).", "DD-PBE0 band edges of the perfect crystal (12 atoms): 18 s on 16 vCPUs (AMD EPYC).", "PBEsol band edges of the perfect crystal (12 atoms): 7 s on 16 vCPUs (AMD EPYC)."]}